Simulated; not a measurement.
{"subject": "Diffusion of Sn in place of Al, with one Al vacancy, along the Σ5 (310)[001] symmetric tilt boundary of IrAl (CsCl type)", "series": ["Vacancies, alone or with a guest, diffusing along the Σ5 (310)[001] symmetric tilt boundary of IrAl (CsCl type), in which the moving element changes", "Diffusion of Sn in place of Al, with one Al vacancy, along grain boundaries of IrAl (CsCl type), in which the boundary changes"], "method": "Plane-wave PAW r²SCAN, at a cutoff of 570 eV, with no spin–orbit coupling, zero-point energy, tunnelling or entropy. The periodic cell has 156 sites and one defect, 9.0 Å from its images. Its size is fixed, as are the atoms at its second boundary, 12.8 Å away. The perfect crystal's cell has 128 sites, and meshes that are about as dense. A learned potential proposed the defect's forms and the hops between them, some of several atoms at once, within about 4.5 Å of the boundary. An optimiser of ours then relaxed on r²SCAN's forces the forms that might be lowest, and the forms and saddles of the lowest routes, aiming at 0.03 eV/Å, on 4 k-points and with a Gaussian smearing of 0.25 eV. Those runs had no spin. It passed by those of the host's hops that the potential, corrected by the case's DFT results, put about 0.3 eV or more under their route's top. Hops in which atoms pass from site to site in a ring round the cell, or that take an antisite about half its width from the rest of the defect, were left out. Each relaxed hop was traced from end to end, in steps that move no atom by more than about 1 Å, so a short one may have no points but its ends and its top. No frequencies were calculated. Each energy is a single point on 26 k-points, with a search for lower electronic states, extrapolated from a smearing of 0.15 eV. There the program solves a few k-points and interpolates to the rest, and the search's trials take a coarser mesh. The other methods are such single points on r²SCAN's deciding structures, on 26 k-points, scaled to their own volume of IrAl: PBEsol (330 eV, lengths × 0.9984) and RPBE (330 eV, lengths × 1.0128). Lengths, charges and moments are r²SCAN's. A route is a chain of hops that carries Sn on without end, at least partly along the named direction, and its migration barrier is its highest point over that defect's lowest form. A guest and its vacancy or extra atom travel together, within about half the cell's width, so routes on which they part are left out. Of the host's atoms only Al was sent from site to site, so forms and routes with antisites weren't sought, though any that turned up count. They could raise or lower the barrier. Each migration barrier counts from the lowest state in its own cell, so where the boundary binds the mover it can have a higher one than the crystal and still carry more.", "known_errors": "In random cases without a gap, a second search, twice as hard and on another potential, changed the easiest direction's value by 0.03 eV on average (2% of the mean value), and by over 0.1 eV in 4 of 32, and the other direction's by 0.02 eV on average (1% of the mean value), and by over 0.1 eV in 3 of 32. In tests, mostly of metals' grain boundaries, a new search in a cell of about twice the area changed the easiest direction's value by 0.15 eV on average (8% of the mean value), and by over 0.1 eV in 7 of 12, and the other direction's by 0.13 eV on average (6% of the mean value), and by over 0.1 eV in 3 of 11. One ordered boundary or interface at 0 K isn't a real one, which is more disordered and has many routes. Perfect IrAl is barely stable against vacancies, and in r²SCAN slightly unstable. ", "lab_check": "Too few measurements could be compared to pass or fail our migration barriers in conducting compounds. The mean error of r²SCAN was 1.56 eV for 3 loosely measured activation energies of guests in films of TiN (205% of their size, with all of ours too high). Such measurements disagree widely, and a film may have open gaps between its grains.", "clean_boundary": {"method": "r²SCAN", "crystal": "CsCl type", "sigma": 5, "disorientation_deg": 36.87, "energy_J_m2": 1.369, "excess_volume_A": 0.5, "work_of_separation_J_m2": 3.67, "roomiest_hole_radius_A": 2.25, "roomiest_hole_radius_in_the_bulk_A": 1.67, "repeat_in_coincidence_cells": 1, "found_by": "A search of 1,011 trials on interatomic potentials, ranked by the learned PET-MAD, varied the grains' slide, the boundary's number of atoms and its repeat, at the crystal's composition. r²SCAN relaxed the lowest candidates, and this is the lowest of those that ended soundly, or the simplest that ties with it."}, "in_the_perfect_crystal": [{"defect": "Sn in place of Al, with one Al vacancy", "searched": {"PET-MAD": {"starts": 20, "forms": 4, "paths": 4}, "r²SCAN": {"forms": 2, "paths": 2}}, "forms": [{"form": "A", "Sn": {"neighbours_A": {"Ir": [2.61, 2.61, 2.61, 2.61, 2.69, 2.69, 2.69, 2.69], "Al": [3.02, 3.02, 3.02, 3.02, 3.13]}, "next_atom_beyond_those_A": 4.13, "Voronoi_volume_A3": 14.7, "from_the_nearest_Al_site_A": 0.1, "Bader_charge_e": 1.06}, "emptiest_Al_site_before_it_was_emptied": {"neighbours_A": {"Ir": [2.59, 2.59, 2.59, 2.59, 2.59, 2.59, 2.59, 2.59], "Al": [2.99, 2.99, 2.99, 2.99, 2.99, 2.99]}, "next_atom_beyond_those_A": 4.23, "Voronoi_volume_A3": 13.4}, "nearest_atom_to_that_site_now_A": 2.6, "Sn_to_that_A": 2.89, "over_the_lowest_form_eV": {"r²SCAN": 0.0}}, {"form": "B", "Sn": {"neighbours_A": {"Ir": [2.63, 2.63, 2.65, 2.65, 2.65, 2.65, 2.66, 2.66], "Al": [3.02, 3.02, 3.02, 3.02, 3.05, 3.05]}, "next_atom_beyond_those_A": 4.23, "Voronoi_volume_A3": 14.2, "from_the_nearest_Al_site_A": 0.02, "Bader_charge_e": 1.09}, "emptiest_Al_site_before_it_was_emptied": {"neighbours_A": {"Ir": [2.59, 2.59, 2.59, 2.59, 2.59, 2.59, 2.59, 2.59], "Al": [2.99, 2.99, 2.99, 2.99, 2.99, 2.99]}, "next_atom_beyond_those_A": 4.23, "Voronoi_volume_A3": 13.4}, "nearest_atom_to_that_site_now_A": 2.58, "Sn_to_that_A": 4.22, "over_the_lowest_form_eV": {"r²SCAN": 0.32}}], "main_hops": [{"hop": 1, "between_forms": ["A", "A"], "atoms_that_move_A": [["Sn", 2.79]], "Sn_at_the_top": {"neighbours_A": {"Ir": [2.43, 2.43, 2.43, 2.43]}, "next_atom_beyond_those_A": 3.32, "Voronoi_volume_A3": 18.6, "Bader_charge_e": 1.09}, "top_over_its_two_ends_eV": {"r²SCAN": [2.52, 2.52]}, "top_over_the_lowest_form_eV": {"r²SCAN": 2.52}}, {"hop": 2, "between_forms": ["A", "B"], "atoms_that_move_A": [["Al", 2.87]], "Al_at_the_top": {"neighbours_A": {"Ir": [2.32, 2.32, 2.32, 2.32]}, "next_atom_beyond_those_A": 3.19, "Voronoi_volume_A3": 17.4, "Bader_charge_e": 2.19}, "top_over_its_two_ends_eV": {"r²SCAN": [2.21]}}], "lowest_route_in_any_direction": {"hops_in_a_repeat": 5, "repeat_A": 2.99, "highest_hop": 2}}], "at_the_boundary": [{"defect": "Sn in place of Al, with one Al vacancy", "searched": {"PET-MAD": {"starts": 91, "forms": 82, "paths": 119}, "r²SCAN": {"forms": 16, "paths": 10, "further_tops_looked_at": 3}}, "forms": [{"form": "A", "Sn": {"height_A": 0.0, "neighbours_A": {"Ir": [2.7, 2.7, 2.92, 2.92, 2.92, 2.92], "Al": [2.74]}, "next_atom_beyond_those_A": 3.28, "Voronoi_volume_A3": 19.5, "from_the_nearest_Al_site_A": 1.35, "Bader_charge_e": 0.81}, "emptiest_Al_site_before_it_was_emptied": {"height_A": 1.3, "neighbours_A": {"Ir": [2.52, 2.52, 2.55, 2.55, 2.64, 2.64], "Al": [2.6, 2.88, 2.92, 2.99, 2.99, 3.11]}, "next_atom_beyond_those_A": 3.96, "Voronoi_volume_A3": 14.5}, "nearest_atom_to_that_site_now_A": 1.35, "Sn_to_that_A": 1.35, "over_the_lowest_form_eV": {"r²SCAN": 0.0}}, {"form": "B", "Sn": {"height_A": 1.13, "neighbours_A": {"Al": [2.56, 3.0, 3.03, 3.04, 3.06, 3.15], "Ir": [2.63, 2.64, 2.65, 2.67, 2.73, 2.73]}, "next_atom_beyond_those_A": 3.91, "Voronoi_volume_A3": 15.8, "from_the_nearest_Al_site_A": 0.17, "Bader_charge_e": 0.52}, "emptiest_Al_site_before_it_was_emptied": {"height_A": 1.3, "neighbours_A": {"Ir": [2.52, 2.52, 2.55, 2.55, 2.64, 2.64], "Al": [2.6, 2.88, 2.92, 2.99, 2.99, 3.11]}, "next_atom_beyond_those_A": 3.96, "Voronoi_volume_A3": 14.5}, "nearest_atom_to_that_site_now_A": 2.26, "Sn_to_that_A": 3.86, "over_the_lowest_form_eV": {"r²SCAN": 1.38}}, {"form": "C", "Sn": {"height_A": 1.91, "neighbours_A": {"Ir": [2.58, 2.58, 2.74, 2.74, 2.77, 2.77, 2.78, 2.78], "Al": [3.01, 3.02, 3.03, 3.26]}, "next_atom_beyond_those_A": 3.86, "Voronoi_volume_A3": 16.0, "from_the_nearest_Al_site_A": 0.08, "Bader_charge_e": 0.96}, "emptiest_Al_site_before_it_was_emptied": {"height_A": 3.09, "neighbours_A": {"Ir": [2.49, 2.49, 2.6, 2.6, 2.61, 2.61, 2.63, 2.63]}, "next_atom_beyond_those_A": 2.96, "Voronoi_volume_A3": 13.4}, "nearest_atom_to_that_site_now_A": 2.44, "Sn_to_that_A": 2.98, "over_the_lowest_form_eV": {"r²SCAN": 2.15}}, {"form": "D", "Sn": {"height_A": 3.07, "neighbours_A": {"Ir": [2.55, 2.6, 2.63, 2.64, 2.64, 2.69, 2.7, 2.71], "Al": [2.99, 3.03, 3.04, 3.17, 3.26]}, "next_atom_beyond_those_A": 4.1, "Voronoi_volume_A3": 14.7, "from_the_nearest_Al_site_A": 0.1, "Bader_charge_e": 1.07}, "emptiest_Al_site_before_it_was_emptied": {"height_A": 3.09, "neighbours_A": {"Ir": [2.49, 2.49, 2.6, 2.6, 2.61, 2.61, 2.63, 2.63]}, "next_atom_beyond_those_A": 2.96, "Voronoi_volume_A3": 13.4}, "nearest_atom_to_that_site_now_A": 2.43, "Sn_to_that_A": 2.9, "over_the_lowest_form_eV": {"r²SCAN": 2.73}}, {"form": "E", "Sn": {"height_A": 3.05, "neighbours_A": {"Ir": [2.55, 2.55, 2.64, 2.64, 2.69, 2.69, 2.72, 2.72], "Al": [3.02, 3.03, 3.03, 3.07, 3.27]}, "next_atom_beyond_those_A": 4.16, "Voronoi_volume_A3": 14.7, "from_the_nearest_Al_site_A": 0.07, "Bader_charge_e": 1.07}, "emptiest_Al_site_before_it_was_emptied": {"height_A": 1.96, "neighbours_A": {"Ir": [2.53, 2.53, 2.66, 2.66, 2.7, 2.7, 2.72, 2.72], "Al": [2.92, 2.99, 2.99, 3.02, 3.18]}, "next_atom_beyond_those_A": 3.91, "Voronoi_volume_A3": 14.6}, "nearest_atom_to_that_site_now_A": 2.6, "Sn_to_that_A": 2.95, "over_the_lowest_form_eV": {"r²SCAN": 2.74}}, {"form": "F", "Sn": {"height_A": 3.05, "neighbours_A": {"Ir": [2.57, 2.57, 2.66, 2.66, 2.66, 2.68, 2.68, 2.69], "Al": [3.01, 3.02, 3.05, 3.05, 3.07, 3.21]}, "next_atom_beyond_those_A": 4.21, "Voronoi_volume_A3": 14.3, "from_the_nearest_Al_site_A": 0.05, "Bader_charge_e": 1.1}, "emptiest_Al_site_before_it_was_emptied": {"height_A": 1.96, "neighbours_A": {"Ir": [2.53, 2.53, 2.66, 2.66, 2.7, 2.7, 2.72, 2.72], "Al": [2.92, 2.99, 2.99, 3.02, 3.18]}, "next_atom_beyond_those_A": 3.91, "Voronoi_volume_A3": 14.6}, "nearest_atom_to_that_site_now_A": 2.48, "Sn_to_that_A": 4.25, "over_the_lowest_form_eV": {"r²SCAN": 2.96}}], "main_hops": [{"hop": 1, "between_forms": ["B", "A"], "atoms_that_move_A": [["Al", 2.92], ["Sn", 1.19]], "Sn_at_the_top": {"height_A": 1.05, "neighbours_A": {"Al": [2.59, 2.95, 3.07, 3.11, 3.18, 3.19], "Ir": [2.62, 2.65, 2.67, 2.68, 2.75, 2.78]}, "next_atom_beyond_those_A": 3.7, "Voronoi_volume_A3": 16.4, "Bader_charge_e": 0.6}, "top_over_its_two_ends_eV": {"r²SCAN": [0.8, 2.18]}, "top_over_the_lowest_form_eV": {"r²SCAN": 2.18}}, {"hop": 2, "between_forms": ["C", "E"], "atoms_that_move_A": [["Sn", 2.91]], "Sn_at_the_top": {"height_A": 2.38, "neighbours_A": {"Ir": [2.42, 2.42, 2.51, 2.51]}, "next_atom_beyond_those_A": 3.34, "Voronoi_volume_A3": 20.0, "Bader_charge_e": 1.07}, "top_over_its_two_ends_eV": {"r²SCAN": [2.48, 1.9]}, "top_over_the_lowest_form_eV": {"r²SCAN": 4.64}}, {"hop": 3, "between_forms": ["D", "F"], "atoms_that_move_A": [["Al", 2.96]], "Al_at_the_top": {"height_A": 2.52, "neighbours_A": {"Ir": [2.28, 2.29, 2.35, 2.37]}, "next_atom_beyond_those_A": 3.29, "Voronoi_volume_A3": 18.2, "Bader_charge_e": 2.17}, "top_over_its_two_ends_eV": {"r²SCAN": [2.19, 1.96]}, "top_over_the_lowest_form_eV": {"r²SCAN": 4.92}}], "lowest_route_along_[001]": {"hops_in_a_repeat": 5, "repeat_A": {"[001]": 2.99, "[1-30]": 0.0}, "highest_hop": 1, "migration_barrier_eV": {"r²SCAN": 2.18, "PBEsol": 2.06, "RPBE": 1.93}}, "lowest_route_along_[1-30]": {"hops_in_a_repeat": 18, "repeat_A": {"[001]": 2.99, "[1-30]": 9.47}, "highest_hop": 3, "migration_barrier_eV": {"r²SCAN": 4.92, "PBEsol": 4.97, "RPBE": 4.5}}}], "result": {"along [001]": {"migration_barrier_eV": {"r²SCAN": 2.18, "PBEsol": 2.06, "RPBE": 1.93}}, "along [1-30]": {"migration_barrier_eV": {"r²SCAN": 4.92, "PBEsol": 4.97, "RPBE": 4.5}}, "easiest_direction_less_the_perfect_crystal_eV": {"r²SCAN": -0.36, "PBEsol": -0.4, "RPBE": -0.29}, "with_the_segregation_energy_counted": {"about": "That difference plus the segregation energy is the change in the activation energy of the flux that this defect carries, while it's dilute and in equilibrium with the perfect crystal. A strongly bound one soon fills its sites, and then gains less. Another defect may carry more."}, "log10_rates": {"about": "The common logarithm of (kT/h) exp(−E/kT), per second, with that migration barrier as E. The prefactor is assumed, and entropies and correlation are left out, so it may be off by a few powers of ten. It's for a defect that is already there.", "at_100_C": {"easiest direction": {"r²SCAN": -16.6, "PBEsol": -14.9, "RPBE": -13.2, "spread": 3.4}, "perfect crystal": {"r²SCAN": -21.3, "PBEsol": -20.3, "RPBE": -17.1, "spread": 4.2}}, "at_400_C": {"easiest direction": {"r²SCAN": -3.2, "PBEsol": -2.3, "RPBE": -1.3, "spread": 1.9}, "perfect crystal": {"r²SCAN": -5.8, "PBEsol": -5.3, "RPBE": -3.5, "spread": 2.3}}}}, "structures": {"of": "Sn in place of Al, with one Al vacancy, at the boundary, relaxed in r²SCAN", "cell_A": [[8.9808, 0.0, 0.0], [0.0, 9.4666, 0.0], [0.0, 0.0, 25.6128]], "boundary_at_z_A": 12.81, "symbols": "Ir Ir Ir Ir Ir Ir Ir Ir Ir Al Al Al Al Al Al Al Al Al Al Al Al Al Al Al Ir Ir Ir Ir Ir Ir Ir Ir Ir Ir Ir Ir Ir Ir Ir Ir Ir Ir Ir Ir Ir Ir Ir Ir Ir Ir Ir Ir Ir Ir Ir Ir Ir Ir Ir Ir Ir Ir Ir Ir Ir Ir Ir Ir Ir Ir Ir Ir Ir Ir Ir Ir Ir Ir Ir Ir Ir Ir Ir Ir Ir Ir Ir Ir Ir Ir Ir Ir Ir Al Al Al Al Al Al Al Al Al Al Al Al Al Al Al Al Al Al Al Al Al Al Al Al Al Al Al Al Al Al Al Al Al Al Al Al Al Al Al Al Al Al Al Al Al Al Al Al Al Al Al Al Al Al Al Al Al Al Al Al Al Sn", "lowest_form_A": [[0.0, 9.08, 0.0], [0.0, 6.04, 1.29], [0.0, 6.04, 24.32], [2.99, 9.08, 0.0], [2.99, 6.04, 1.29], [2.99, 6.04, 24.32], [5.99, 9.08, 0.0], [5.99, 6.04, 1.29], [5.99, 6.04, 24.32], [1.5, 4.19, 0.0], [1.5, 1.36, 1.3], [1.5, 7.98, 1.96], [1.5, 7.98, 23.66], [1.5, 1.36, 24.31], [4.49, 4.19, 0.0], [4.49, 1.36, 1.3], [4.49, 7.98, 1.96], [4.49, 7.98, 23.66], [4.49, 1.36, 24.31], [7.48, 4.19, 0.0], [7.48, 1.36, 1.3], [7.48, 7.98, 1.96], [7.48, 7.98, 23.66], [7.48, 1.36, 24.31], [0.0, 3.26, 2.1], [0.0, 0.4, 3.09], [-0.0, 7.09, 4.06], [0.0, 4.25, 5.01], [0.0, 1.41, 5.92], [0.01, 8.06, 6.92], [0.01, 5.23, 7.84], [0.0, 2.39, 8.76], [0.01, 9.06, 9.75], [0.02, 6.22, 10.79], [-0.01, 3.37, 11.51], [-0.03, 0.49, 12.81], [-0.01, 3.37, 14.1], [0.02, 6.23, 14.82], [0.01, 9.07, 15.86], [0.0, 2.39, 16.85], [0.01, 5.24, 17.77], [0.01, 8.06, 18.69], [0.0, 1.41, 19.7], [0.0, 4.25, 20.6], [-0.0, 7.09, 21.55], [-0.0, 0.39, 22.52], [0.0, 3.26, 23.51], [2.99, 3.26, 2.1], [3.0, 0.4, 3.09], [3.0, 7.09, 4.06], [2.99, 4.25, 5.01], [2.99, 1.41, 5.92], [2.99, 8.06, 6.92], [2.99, 5.23, 7.84], [2.99, 2.39, 8.76], [2.98, 9.06, 9.75], [2.98, 6.22, 10.79], [3.0, 3.37, 11.51], [3.03, 0.49, 12.81], [3.0, 3.37, 14.1], [2.98, 6.23, 14.82], [2.98, 9.07, 15.86], [2.99, 2.39, 16.85], [2.99, 5.24, 17.77], [2.99, 8.06, 18.69], [2.99, 1.41, 19.7], [2.99, 4.25, 20.6], [3.0, 7.09, 21.55], [2.99, 0.39, 22.52], [2.99, 3.26, 23.51], [5.99, 3.26, 2.1], [5.99, 0.4, 3.09], [5.99, 7.09, 4.06], [5.99, 4.25, 5.01], [5.99, 1.41, 5.93], [5.99, 8.06, 6.93], [5.99, 5.23, 7.84], [5.99, 2.38, 8.77], [5.99, 9.06, 9.74], [5.99, 6.21, 10.74], [5.99, 3.41, 11.52], [5.99, 0.41, 12.81], [5.99, 3.41, 14.09], [5.99, 6.21, 14.87], [5.99, 9.06, 15.88], [5.99, 2.38, 16.84], [5.99, 5.23, 17.78], [5.99, 8.06, 18.68], [5.99, 1.41, 19.69], [5.99, 4.25, 20.6], [5.99, 7.09, 21.55], [5.99, 0.39, 22.52], [5.99, 3.26, 23.51], [1.5, 5.18, 3.1], [1.5, 2.36, 4.01], [1.5, 8.96, 5.0], [1.5, 6.16, 5.94], [1.5, 3.31, 6.9], [1.5, 0.51, 7.85], [1.5, 7.13, 8.9], [1.5, 4.3, 9.75], [1.5, 1.42, 10.86], [1.5, 4.99, 12.81], [1.5, 1.42, 14.76], [1.5, 4.3, 15.86], [1.5, 7.13, 16.71], [1.5, 0.51, 17.76], [1.5, 3.32, 18.71], [1.5, 6.17, 19.68], [1.5, 8.96, 20.61], [1.5, 2.36, 21.6], [1.5, 5.18, 22.52], [4.49, 5.18, 3.1], [4.49, 2.36, 4.01], [4.49, 8.96, 5.01], [4.49, 6.16, 5.94], [4.49, 3.31, 6.91], [4.47, 0.5, 7.86], [4.47, 7.11, 8.85], [4.48, 4.31, 9.75], [4.5, 1.46, 10.83], [4.48, 8.14, 11.51], [4.49, 5.23, 12.81], [4.48, 8.14, 14.1], [4.5, 1.47, 14.79], [4.48, 4.32, 15.87], [4.47, 7.11, 16.76], [4.47, 0.5, 17.75], [4.49, 3.31, 18.7], [4.49, 6.17, 19.68], [4.49, 8.96, 20.6], [4.49, 2.36, 21.6], [4.49, 5.18, 22.52], [7.48, 5.18, 3.1], [7.48, 2.36, 4.01], [7.48, 8.96, 5.01], [7.48, 6.17, 5.94], [7.49, 3.31, 6.91], [7.51, 0.5, 7.86], [7.51, 7.11, 8.85], [7.5, 4.31, 9.75], [7.48, 1.46, 10.83], [7.5, 8.14, 11.51], [7.49, 5.23, 12.81], [7.5, 8.14, 14.1], [7.48, 1.46, 14.78], [7.5, 4.32, 15.87], [7.51, 7.11, 16.76], [7.51, 0.5, 17.75], [7.49, 3.31, 18.7], [7.48, 6.17, 19.68], [7.48, 8.96, 20.6], [7.48, 2.36, 21.6], [7.48, 5.18, 22.52], [1.5, 7.73, 12.81]], "top_of_the_easiest_route_A": [[0.0, 9.08, 0.0], [0.0, 6.04, 1.29], [0.0, 6.04, 24.32], [2.99, 9.08, 0.0], [2.99, 6.04, 1.29], [2.99, 6.04, 24.32], [5.99, 9.08, 0.0], [5.99, 6.04, 1.29], [5.99, 6.04, 24.32], [1.5, 4.19, 0.0], [1.5, 1.36, 1.3], [1.5, 7.98, 1.96], [1.5, 7.98, 23.66], [1.5, 1.36, 24.31], [4.49, 4.19, 0.0], [4.49, 1.36, 1.3], [4.49, 7.98, 1.96], [4.49, 7.98, 23.66], [4.49, 1.36, 24.31], [7.48, 4.19, 0.0], [7.48, 1.36, 1.3], [7.48, 7.98, 1.96], [7.48, 7.98, 23.66], [7.48, 1.36, 24.31], [-0.01, 3.27, 2.09], [-0.01, 0.4, 3.08], [-0.01, 7.11, 4.05], [-0.02, 4.27, 4.99], [-0.02, 1.43, 5.9], [-0.02, 8.08, 6.9], [-0.03, 5.26, 7.81], [-0.03, 2.42, 8.74], [-0.06, 9.1, 9.68], [-0.09, 6.23, 10.7], [-0.04, 3.46, 11.5], [-0.07, 0.69, 12.74], [0.02, 3.36, 14.1], [0.04, 6.19, 14.86], [0.06, 9.03, 15.87], [0.03, 2.36, 16.86], [0.03, 5.21, 17.8], [0.02, 8.03, 18.72], [0.01, 1.39, 19.71], [0.02, 4.23, 20.62], [0.01, 7.08, 21.57], [0.01, 0.39, 22.54], [0.01, 3.26, 23.52], [2.99, 3.27, 2.09], [2.99, 0.4, 3.08], [2.98, 7.11, 4.05], [2.98, 4.27, 4.99], [2.97, 1.44, 5.9], [2.97, 8.08, 6.9], [2.97, 5.26, 7.81], [2.97, 2.43, 8.74], [2.97, 9.09, 9.72], [2.98, 6.28, 10.75], [2.98, 3.46, 11.51], [3.0, 0.7, 12.6], [3.03, 3.3, 14.11], [3.05, 6.05, 14.97], [3.04, 9.05, 16.1], [3.03, 2.35, 16.88], [3.02, 5.2, 17.82], [3.02, 8.01, 18.77], [3.01, 1.4, 19.73], [3.01, 4.23, 20.63], [3.01, 7.08, 21.59], [3.0, 0.39, 22.54], [3.0, 3.26, 23.52], [5.98, 3.27, 2.09], [5.98, 0.4, 3.08], [5.98, 7.11, 4.05], [5.97, 4.26, 4.99], [5.97, 1.43, 5.9], [5.96, 8.08, 6.9], [5.96, 5.26, 7.81], [5.96, 2.42, 8.74], [5.94, 9.1, 9.71], [5.92, 6.27, 10.77], [5.96, 3.47, 11.52], [6.0, 0.59, 12.71], [6.0, 3.35, 14.09], [6.04, 6.15, 14.89], [6.0, 9.03, 15.9], [6.02, 2.36, 16.86], [6.02, 5.21, 17.81], [6.02, 8.03, 18.72], [6.02, 1.39, 19.72], [6.0, 4.23, 20.62], [6.0, 7.08, 21.57], [6.0, 0.38, 22.54], [5.99, 3.26, 23.52], [1.49, 5.19, 3.08], [1.48, 2.38, 3.99], [1.48, 8.98, 4.99], [1.48, 6.19, 5.92], [1.47, 3.34, 6.88], [1.48, 0.54, 7.82], [1.47, 7.14, 8.82], [1.48, 4.35, 9.74], [1.46, 1.57, 10.74], [1.53, 5.18, 12.9], [2.64, 8.16, 14.0], [1.54, 1.38, 14.78], [1.51, 4.25, 15.88], [1.52, 7.09, 16.76], [1.49, 0.49, 17.82], [1.52, 3.29, 18.72], [1.52, 6.14, 19.7], [1.51, 8.94, 20.63], [1.51, 2.35, 21.61], [1.5, 5.17, 22.53], [4.48, 5.19, 3.08], [4.48, 2.38, 3.99], [4.47, 8.98, 4.98], [4.47, 6.19, 5.92], [4.47, 3.34, 6.88], [4.45, 0.54, 7.82], [4.46, 7.15, 8.84], [4.46, 4.36, 9.74], [4.5, 1.55, 10.75], [4.52, 8.22, 11.7], [4.48, 5.28, 12.87], [4.5, 1.33, 14.74], [4.55, 4.22, 15.9], [4.54, 7.09, 16.75], [4.56, 0.5, 17.84], [4.51, 3.3, 18.72], [4.51, 6.14, 19.7], [4.51, 8.94, 20.63], [4.51, 2.35, 21.61], [4.5, 5.17, 22.53], [7.48, 5.19, 3.08], [7.47, 2.38, 3.99], [7.47, 8.98, 4.99], [7.46, 6.19, 5.92], [7.46, 3.34, 6.88], [7.45, 0.54, 7.81], [7.43, 7.14, 8.82], [7.43, 4.34, 9.72], [7.45, 1.55, 10.79], [7.38, 8.21, 11.52], [7.49, 5.26, 12.85], [7.48, 8.14, 14.12], [7.49, 1.44, 14.81], [7.52, 4.32, 15.85], [7.52, 7.09, 16.76], [7.52, 0.46, 17.73], [7.51, 3.29, 18.71], [7.51, 6.14, 19.7], [7.5, 8.94, 20.62], [7.5, 2.35, 21.62], [7.49, 5.17, 22.53], [1.34, 8.15, 11.76]]}, "run_times": ["search for forms and paths on the learned potential PET-MAD (155 atoms): 1,705 s on 16 vCPUs (AMD EPYC).", "r²SCAN relaxations of forms, paths and saddles in the DFT code, 9 runs (155 atoms): 13 to 129 s each on one H100.", "force constants on the learned potential PET-MAD, from which DFT's optimiser starts, 8 runs (155 atoms): 33 to 243 s each on 8 vCPUs (AMD EPYC, Intel Xeon).", "search for forms and paths on the learned potential PET-MAD, 10 runs (127 to 155 atoms): 3 to 184 s each on 8 vCPUs (AMD EPYC, Intel Xeon).", "r²SCAN single point, with a search for lower electronic states, in the DFT code, 13 runs (127 to 155 atoms): 40 to 59 s each on one H100.", "PBEsol stresses of the perfect crystal, for its lattice, in the DFT code (2 atoms): 8 s on 16 vCPUs (AMD EPYC).", "PBEsol single point, with a search for lower electronic states, in the DFT code, 6 runs (127 to 155 atoms): 17 to 20 s each on one H100.", "RPBE stresses of the perfect crystal, for its lattice, in the DFT code (2 atoms): 8 s on 16 vCPUs (AMD EPYC).", "RPBE single point, with a search for lower electronic states, in the DFT code, 6 runs (127 to 155 atoms): 18 to 22 s each on one H100.", "r²SCAN single point, with a search for lower electronic states, in the DFT code, 2 runs (128 to 156 atoms): 322 to 903 s each on 16 vCPUs (AMD EPYC).", "PBEsol single point, with a search for lower electronic states, in the DFT code (156 atoms): 20 s on one H200.", "RPBE single point, with a search for lower electronic states, in the DFT code (156 atoms): 16 s on one H200.", "r²SCAN relaxations of forms, paths and saddles in the DFT code, 4 runs (127 atoms): 303 to 575 s each on 8 vCPUs (AMD EPYC 9755).", "PBEsol single point, with a search for lower electronic states, in the DFT code (128 atoms): 93 s on 16 vCPUs (AMD EPYC).", "RPBE single point, with a search for lower electronic states, in the DFT code (128 atoms): 83 s on 16 vCPUs (AMD EPYC)."]}